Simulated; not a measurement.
{"material": "Fm-3m NiSi₂(110) on Fm-3m MgS(100)", "family": "metals on semiconductors and insulators", "design": {"substrate": "MgS", "film": "NiSi2", "fit": 1}, "method": "One abrupt interface between two stoichiometric slabs in vacuum, at 0 K, with the film strained to the substrate. Indices are on the axes of each space group's standard setting. Each crystal was relaxed beforehand in r²SCAN+rVV10 in VASP. The learned potential PET-MAD ranked its faces and endings, and with D3 chose the arrangement, and but for magnetic metals and some other magnets set the film's thinning and inner displacements and each slab's far face, which DFT holds as they are. r²SCAN+rVV10 in our DFT code (PAW, 480 eV, dipole correction) relaxed up to 6 Å on each side of the interface, and the same atoms of each slab alone, for up to three pairs of endings. The values are those of the pair with the highest work of separation less the cost of its two cuts, which is the potential's less what the bare slabs gain in DFT. Band edges are those of the unstrained bulk crystals in HSE06, plus any spin–orbit shift from r²SCAN in VASP, lined up by the atoms' potentials in each slab's middle, and followed to the interface along any field there.", "check_against_measurements": {"summary": "The barriers were compared with published measurements on 249 pairs, whatever face was measured and with a pair's two barriers related by its measured gap, and were 0.45 eV off for electrons and 0.53 for holes (root mean square), with the largest misses on wide gaps. Their differences between two substrates under one metal beat predicting none, though for electrons only narrowly without the gaps of over 5 eV, but those between two metals on one substrate didn't: they were 0.44 eV off against 0.38, though 70% of those measured at 0.2 eV or more had the right sign. The works were compared with those of 62 pairs, mostly from liquid drops on ceramics or glass and then raised by 28% (the median by which the solid metals' calculated surface energies exceed their liquids' measured surface tensions), and were 0.76 J/m² too high on average, most of all on nitrides, SiC and diamond, and their differences were worse than predicting none (1.04 against 0.54 J/m²). The dipole is unchecked. Where two metals' barriers were calculated to differ by 0.65 eV or more, the measured difference was typically a third of that, so a ranking of metals is the calculation's, and may not hold in real contacts. The 25 electron barriers that were calculated at 0.6 eV or less, with 1.5 eV or more for holes, were 0.5 eV too low on average. About a fifth of the library was added after this comparison: most of its magnets, ordered alloys and semimetals, every crystal of over 24 atoms, and those with Pr, Nd or a noble gas. Eleven electron barriers with those metals, seven of them Cr's, were then 0.77 eV off, or 0.43 without Cr on BN, which was 2.2 eV too low. Three more were stopped unfinished.", "properties": {"electron barrier": {"bar": "missed, with an error in a change of substrate of 0.63 eV, against a bar of 0.40 and 1.31 for predicting no change", "least_change_taken_as_resolved": "0.65 eV"}, "hole barrier": {"bar": "missed, with an error in a change of substrate of 0.80 eV, against a bar of 0.40 and 1.71 for predicting no change", "least_change_taken_as_resolved": "0.8 eV"}}, "failed": {"a barrier's change between two metals on one substrate": "an error of 0.44 eV, against a bar of 0.40 and 0.38 for predicting no change", "work of separation": "an error in a change of 1.04 J/m², against a bar of 0.45 and 0.54 for predicting no change"}}, "known_limit": "Against measurements of liquid metals on crystals with a gap, this method's works of separation did worse than predicting no change. They are those of ideal, clean faces, and can be many times the measured ones, above all on diamond, SiC and nitrides. Our DFT code often warns that a k-mesh, which is shifted off Γ, lacks the crystal's symmetry. For 107 bulk crystals with that warning, the HSE06 gaps were within 0.1 eV of VASP's. Its effect on the slabs is untested.", "warnings": ["Nothing tests how far the two crystals would react in time, or whether this interface could be grown. Other faces, endings or oxygen contents can give very different values."], "substrate": {"formula": "MgS", "space_group": "Fm-3m", "lattice_lengths_A": [5.18, 5.18, 5.18], "face": "(100)", "cells_in_the_ending": 1, "outer_planes_before_relaxing": "MgS, MgS at 2.6 Å", "on_the_relaxed_bare_face": "each element's outermost atom lies at a depth of 0.0 Å for S and 0.2 Å for Mg", "hse06_gap_eV": 3.83, "r2scan_rvv10_gap_without_spin_orbit_coupling_eV": 3.46, "spin_orbit_coupling_included": false, "bare_ionisation_energy_eV": 6.0, "bare_electron_affinity_eV": 2.16}, "film": {"formula": "NiSi2", "space_group": "Fm-3m", "lattice_lengths_A": [5.375, 5.375, 5.375], "face": "(110)", "cells_in_the_ending": 1, "outer_planes_before_relaxing": "NiSi₂, NiSi₂ at 1.9 Å", "on_the_relaxed_bare_face": "each element's outermost atom lies at a depth of 0.0 Å for Si and 0.1 Å for Ni", "note": "The lattice lengths are the unstrained crystal's, and the bare levels the strained film's.", "bare_work_function_eV": 4.71}, "fit": "2 cells of NiSi₂(110) on 3 of MgS(100), with [1-10] along [011], in 40.3 Å² and 84 atoms; the film is strained by +2.2% and −3.6% in the plane and +0.6% along its normal", "values": {"electron_barrier_eV": 1.94, "hole_barrier_eV": 1.89, "work_of_separation_J_per_m2": 0.56, "shortest_distance_across_A": 2.77, "interface_dipole_eV": 0.6}, "standard_errors": {}, "definitions": {"electron_barrier_eV": "The substrate's conduction edge less the Fermi level.", "hole_barrier_eV": "The Fermi level less the substrate's valence edge.", "work_of_separation_J_per_m2": "The energy to part the interface into two relaxed slabs, with the film still strained.", "shortest_distance_across_A": "The shortest distance between an atom of the substrate and one of the film.", "interface_dipole_eV": "How far joining raises the film's levels against the substrate's, from where a common vacuum level puts them."}, "search": ["the learned potential PET-MAD, with D3's dispersion, relaxed 32 placings, and has a work of separation of 0.48 J/m² for this one", "MgS ends, before relaxing and in one cell of its face, in MgS, MgS at 2.6 Å", "NiSi₂ ends, before relaxing and in one cell of its face, in NiSi₂, NiSi₂ at 1.9 Å"], "other_endings": [], "bonding": "shortest distance across 2.77 Å (Ni–S, the film's atom first); contacts within 1.17 times their covalent radii and 0.7 Å of both atoms' shortest: Si–Mg 5.0 per nm² at 2.92 Å", "structure": {"cell_A": [[3.663, 0.0, 0.0], [0.0, 10.989, 0.0], [0.0, 0.0, 43.2]], "symbols": "Mg S Mg S Mg S Mg S Mg S Mg S Mg S Mg S Mg S Mg S Mg S Mg S Mg S Mg S Mg S Mg S Mg S Mg S Mg S Mg S Mg S Ni Si Si Ni Si Si Ni Si Si Ni Si Si Ni Si Si Ni Si Si Ni Si Si Ni Si Si Ni Si Si Ni Si Si Ni Si Si Ni Si Si Ni Si Si Ni Si Si", "substrate_atoms": 42, "positions_from_the_learned_potential_A": [[3.66, 3.66, 6.81], [1.83, 1.83, 6.63], [1.83, 1.83, 9.24], [3.66, 3.66, 9.32], [0.0, 0.0, 11.88], [1.83, 1.83, 11.88], [1.83, 1.83, 14.47], [3.66, 0.0, 14.47], [0.0, 0.0, 17.06], [1.83, 1.83, 17.06], [1.83, 1.84, 19.67], [0.0, 0.0, 19.72], [0.0, 0.0, 22.28], [1.83, 1.88, 22.36], [3.66, 7.32, 6.81], [1.83, 5.49, 6.63], [1.83, 5.49, 9.24], [3.66, 7.32, 9.32], [0.0, 3.66, 11.88], [1.83, 5.49, 11.88], [1.83, 5.49, 14.47], [3.66, 3.66, 14.47], [0.0, 3.66, 17.06], [1.83, 5.49, 17.06], [1.83, 5.49, 19.64], [0.0, 3.64, 19.63], [3.66, 3.73, 22.16], [1.83, 5.5, 22.15], [3.66, 10.99, 6.81], [1.83, 9.15, 6.63], [1.83, 9.16, 9.24], [3.66, 10.99, 9.32], [0.0, 7.33, 11.88], [1.83, 9.16, 11.88], [1.83, 9.16, 14.47], [3.66, 7.33, 14.47], [0.0, 7.33, 17.06], [1.83, 9.16, 17.06], [1.83, 9.15, 19.67], [0.0, 7.35, 19.62], [3.66, 7.27, 22.16], [1.84, 9.12, 22.35], [1.82, 2.74, 36.47], [3.66, 1.25, 36.57], [3.66, 9.74, 36.57], [3.65, 10.99, 34.51], [1.82, 9.59, 34.67], [1.82, 1.4, 34.67], [1.82, 2.74, 32.71], [3.65, 1.35, 32.71], [3.65, 9.63, 32.71], [3.65, 10.98, 30.83], [1.82, 9.58, 30.83], [1.82, 1.4, 30.83], [1.82, 2.76, 28.91], [3.65, 1.37, 28.97], [3.65, 9.61, 28.97], [3.65, 10.98, 27.19], [1.82, 9.58, 27.0], [1.82, 1.4, 27.0], [1.82, 2.7, 25.11], [3.65, 1.22, 25.19], [3.66, 9.76, 25.19], [1.82, 8.24, 36.47], [3.66, 6.74, 36.57], [3.66, 4.24, 36.57], [3.65, 5.49, 34.51], [1.82, 4.09, 34.67], [1.82, 6.89, 34.67], [1.82, 8.24, 32.71], [3.65, 6.85, 32.71], [3.65, 4.13, 32.71], [3.65, 5.49, 30.83], [1.82, 4.08, 30.83], [1.82, 6.89, 30.83], [1.82, 8.21, 28.92], [3.65, 6.82, 28.93], [3.65, 4.15, 28.93], [3.65, 5.49, 27.08], [1.82, 4.06, 26.94], [1.82, 6.92, 26.94], [1.82, 8.29, 25.12], [3.65, 6.76, 25.09], [3.66, 4.22, 25.09]], "relaxed_positions_A": [[3.66, 3.66, 6.81], [1.83, 1.83, 6.63], [1.83, 1.83, 9.24], [3.66, 3.66, 9.32], [0.0, 0.0, 11.88], [1.83, 1.83, 11.88], [1.83, 1.83, 14.47], [3.66, 0.0, 14.47], [0.0, 0.0, 17.06], [1.83, 1.83, 17.06], [1.83, 1.84, 19.7], [-0.0, 0.0, 19.74], [-0.0, -0.0, 22.32], [1.83, 1.88, 22.41], [3.66, 7.32, 6.81], [1.83, 5.49, 6.63], [1.83, 5.49, 9.24], [3.66, 7.32, 9.32], [0.0, 3.66, 11.88], [1.83, 5.49, 11.88], [1.83, 5.49, 14.47], [3.66, 3.66, 14.47], [0.0, 3.66, 17.06], [1.83, 5.49, 17.06], [1.83, 5.49, 19.65], [-0.0, 3.63, 19.63], [3.66, 3.73, 22.19], [1.83, 5.49, 22.13], [3.66, 10.99, 6.81], [1.83, 9.15, 6.63], [1.83, 9.16, 9.24], [3.66, 10.99, 9.32], [0.0, 7.33, 11.88], [1.83, 9.16, 11.88], [1.83, 9.16, 14.47], [3.66, 7.33, 14.47], [0.0, 7.33, 17.06], [1.83, 9.16, 17.06], [1.83, 9.15, 19.7], [-0.0, 7.36, 19.63], [3.66, 7.26, 22.19], [1.83, 9.1, 22.41], [1.83, 2.75, 36.45], [3.66, 1.25, 36.56], [3.66, 9.74, 36.56], [3.66, 10.99, 34.5], [1.83, 9.59, 34.66], [1.83, 1.4, 34.66], [1.83, 2.75, 32.7], [3.66, 1.36, 32.7], [3.66, 9.63, 32.7], [3.66, 10.99, 30.81], [1.83, 9.58, 30.81], [1.83, 1.4, 30.82], [1.83, 2.78, 28.9], [3.66, 1.38, 28.95], [3.66, 9.61, 28.95], [3.66, 10.99, 27.18], [1.83, 9.58, 26.99], [1.83, 1.4, 26.99], [1.83, 2.65, 25.07], [3.66, 1.21, 25.18], [3.66, 9.77, 25.18], [1.83, 8.24, 36.45], [3.66, 6.74, 36.56], [3.66, 4.25, 36.56], [3.66, 5.49, 34.5], [1.83, 4.09, 34.66], [1.83, 6.89, 34.66], [1.83, 8.24, 32.7], [3.66, 6.85, 32.7], [3.66, 4.13, 32.7], [3.66, 5.49, 30.81], [1.83, 4.09, 30.81], [1.83, 6.9, 30.82], [1.83, 8.21, 28.9], [3.66, 6.82, 28.91], [3.66, 4.16, 28.91], [3.66, 5.49, 27.06], [1.83, 4.05, 26.89], [1.83, 6.93, 26.89], [1.83, 8.33, 25.07], [3.66, 6.77, 25.07], [3.66, 4.21, 25.07]], "largest_force_eV_per_A": 0.024}, "run_times": ["structure search with the learned potential PET-MAD and D3 (84 atoms): 153 s on 16 vCPUs (AMD EPYC).", "r²SCAN+rVV10 potentials and edges of a bulk crystal in our DFT code (2 atoms): 3 s on 16 vCPUs (AMD EPYC).", "HSE06 band edges of a bulk crystal in our DFT code (2 atoms): 4 s on 16 vCPUs (AMD EPYC).", "r²SCAN+rVV10 relaxation of a slab in our DFT code, 3 runs (42 to 84 atoms): 35 to 158 s each on 16 vCPUs (AMD EPYC, Intel Xeon).", "r²SCAN+rVV10 single point of a slab in our DFT code, 3 runs (42 to 84 atoms): 47 to 233 s each on 16 vCPUs (Intel Xeon)."]}